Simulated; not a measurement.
{"formula": "Cs4Hg3F10", "space_group": "I4/mmm", "property": "band gap", "method": {"name": "HSE06, without phonons or spin–orbit coupling, but for the values that name the coupling", "program": "dft", "known_error": "In our tests on 150 semiconductors to which it gave 1 to 4 eV, HSE06 missed the measured gap by 0.3 eV on average, and was up to about 1 eV too narrow in ionic ones."}, "notes": ["HSE06's band edges were sought on its k-mesh, at points where the ground state's bands lie at or near their edges, and where its own levels pointed to a narrower gap. So a place that symmetry doesn't fix is usually taken from those bands, and is only rough.", "The change that spin–orbit coupling makes to the gap is from HSE06 made self-consistent with it.", "In our tests on 16 gaps under 4 eV, HSE06 with the coupling was 0.2 eV narrower than measured on average, and it can be 1 eV narrower in an ionic crystal.", "Coordinates of k are in the reciprocal axes of the conventional cell."], "values": {"band_gap_eV": 2.81, "gap_type": "indirect", "valence_top_at": "zone-boundary point k = (0.5, 0.5, 0)", "conduction_bottom_at": "Γ", "least_direct_gap_eV": 4.49, "least_direct_gap_at": "near k = (0.19, 0, 0.11)", "band_gap_with_spin_orbit_eV": 2.69, "least_direct_gap_with_spin_orbit_eV": 4.37}, "structure": {"cell": {"a": 4.609, "c": 32.781}, "sites": [["Cs", "4e", 0, 0, 0.298], ["Cs", "4e", 0, 0, 0.4312], ["Hg", "2a", 0, 0, 0], ["Hg", "4e", 0, 0, 0.1395], ["F", "4c", 0, 0.5, 0], ["F", "4e", 0, 0, 0.0697], ["F", "4e", 0, 0, 0.2083], ["F", "8g", 0, 0.5, 0.138]], "relaxed_in": "r²SCAN", "starting_structure": "a guess, made by putting other elements into another crystal's structure, and relaxing or resizing it with learned potentials"}, "ground_state": {"method": "r²SCAN", "program": "dft", "energy_above_hull_meV_per_atom": 0, "band_gap_eV": 1.6, "band_gap_with_spin_orbit_eV": 1.49, "magnetic_order": "none"}, "run_times": {"this_property": ["HSE06 single point with band energies, 2 runs (17 atoms, 25 k-points): 19 s (bands at 2 k-points) and 27 s (bands at 6 k-points) on 16 vCPUs (Intel Xeon).", "HSE06+SOC single point with band energies (17 atoms, 25 k-points, bands at 2 k-points): 71 s on 32 vCPUs (AMD EPYC).", "Together these used 50 vCPU-minutes."]}}